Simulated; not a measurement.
{"series": "The 180° wall on (100), with the tetragonal pattern reversed and the polar layers in register, moving so that the threefold oxygens pass through the cations' plane, into the next tetrahedron along c, in Hf₀.₅Zr₀.₅O₂ (ordered, in planes that alternate along c), on its own relaxed lattice, with a defect at (0, 0, 0) and (−0.25, −0.25, 0.25) of the non-polar parent's cell, in a supercell of 192 sites", "what_changes": "the defect", "about": "These values are gathered from the members' own records, and the series may have further members that aren't given here. A pair of members is compared in the methods that have both. The methods disagree on it if two put it in opposite orders, each by more than any stated margin, and it's otherwise too close to tell if one is within that margin. Signs are counted likewise. A percentage is null where the mean size is within the margin. Agreement between methods doesn't show that they're right.", "quantities": [{"quantity": "the defect's binding energy to the wall, in eV", "methods_and_checks": ["Plane-wave PAW DFT at 0 K in the DFT code. The structures are r²SCAN+rVV10's, and the other methods are single points on those, scaled to their own lattices. No measured binding energy was found. In cells of 1.5 to 2.25 times the area, those of 54 cases in wurtzites changed on average by 7% of their mean size (one more took another form), three in PbTiO₃ by 27% and nine in HfO₂ by 23%."], "members": [{"member": "Al in place of Hf paired with a vacancy of O, with a charge of +1", "note": "At 1 of its places the flat wall was no minimum, and all or part of it moved with no barrier.", "r²SCAN+rVV10": 0.738, "r²SCAN": 0.701, "PBEsol": 0.703, "LDA": 0.739, "HSE06": 0.689}, {"member": "La in place of Hf paired with a vacancy of O, with a charge of +1", "note": "At 2 of its places the flat wall was no minimum, and all or part of it moved with no barrier. At its lowest place the wall is partway through a step. Holding it there costs more for a larger area, so the binding depends on the defects' spacing.", "r²SCAN+rVV10": 1.035, "r²SCAN": 1.08, "PBEsol": 0.979, "LDA": 0.966, "HSE06": 1.15}, {"member": "Y in place of Hf paired with a vacancy of O, with a charge of +1", "note": "At 2 of its places the flat wall was no minimum, and all or part of it moved with no barrier. At its lowest place the wall is partway through a step. Holding it there costs more for a larger area, so the binding depends on the defects' spacing.", "r²SCAN+rVV10": 1.08, "r²SCAN": 1.116, "PBEsol": 1.009, "LDA": 0.991, "HSE06": 1.172}], "agreement": {"margin": 0.02, "all methods": {"on_each_member's_sign": {"agree": 3, "disagree": 0}, "on_each_pair's_order": {"agree": 3, "disagree": 0}}, "r²SCAN against r²SCAN+rVV10": {"on_each_member's_sign": {"agree": 3, "disagree": 0}, "on_each_pair's_order": {"agree": 3, "disagree": 0}, "mean_difference": 0.0147, "mean_absolute_difference_as_percent_of_the_mean_size": 4.1, "mean_absolute_difference_in_changes_between_members_as_percent_of_their_mean_size": 24.0}, "PBEsol against r²SCAN+rVV10": {"on_each_member's_sign": {"agree": 3, "disagree": 0}, "on_each_pair's_order": {"agree": 3, "disagree": 0}, "mean_difference": -0.054, "mean_absolute_difference_as_percent_of_the_mean_size": 5.7, "mean_absolute_difference_in_changes_between_members_as_percent_of_their_mean_size": 10.5}, "LDA against r²SCAN+rVV10": {"on_each_member's_sign": {"agree": 3, "disagree": 0}, "on_each_pair's_order": {"agree": 3, "disagree": 0}, "mean_difference": -0.0523, "mean_absolute_difference_as_percent_of_the_mean_size": 5.6, "mean_absolute_difference_in_changes_between_members_as_percent_of_their_mean_size": 26.3}, "HSE06 against r²SCAN+rVV10": {"on_each_member's_sign": {"agree": 3, "disagree": 0}, "on_each_pair's_order": {"agree": 3, "disagree": 0}, "mean_difference": 0.0527, "mean_absolute_difference_as_percent_of_the_mean_size": 9.0, "mean_absolute_difference_in_changes_between_members_as_percent_of_their_mean_size": 48.0}}}, {"quantity": "the highest climb to pass the defect, in the harder direction, less the clean wall's barrier, in eV", "methods_and_checks": ["Plane-wave PAW DFT at 0 K in the DFT code. The structures are r²SCAN+rVV10's, and the other methods are single points on those, scaled to their own lattices. These barriers are for a periodic cell, and none has been checked against a measurement. In AlN eight defects' effects on one changed by 100% of their mean size, on average, in a cell of twice the area."], "members": [{"member": "Al in place of Hf paired with a vacancy of O, with a charge of +1", "note": "At 1 of its places the flat wall was no minimum, and all or part of it moved with no barrier. Band 3 has a well on its way. Between its images the highest climbs, upwards and downwards, are 0.94 and 0.07 eV in r²SCAN+rVV10, while the other values count only its top and its ends. Switching carries one part of the defect along, and a wall that leaves it behind wasn't calculated.", "r²SCAN+rVV10": 0.985, "r²SCAN": 0.979, "PBEsol": 0.913, "LDA": 0.91, "HSE06": 0.973}, {"member": "La in place of Hf paired with a vacancy of O, with a charge of +1", "note": "At 2 of its places the flat wall was no minimum, and all or part of it moved with no barrier. At its lowest place the wall is partway through a step. Holding it there costs more for a larger area, so the binding depends on the defects' spacing. Band 2 has a well on its way. Between its images the highest climbs, upwards and downwards, are 0.25 and 1.26 eV in r²SCAN+rVV10, while the other values count only its top and its ends. Switching carries one part of the defect along, and a wall that leaves it behind wasn't calculated.", "r²SCAN+rVV10": 1.155, "r²SCAN": 1.199, "PBEsol": 1.084, "LDA": 1.067, "HSE06": 1.267}, {"member": "Y in place of Hf paired with a vacancy of O, with a charge of +1", "note": "At 2 of its places the flat wall was no minimum, and all or part of it moved with no barrier. At its lowest place the wall is partway through a step. Holding it there costs more for a larger area, so the binding depends on the defects' spacing. Switching carries one part of the defect along, and a wall that leaves it behind wasn't calculated.", "r²SCAN+rVV10": 1.189, "r²SCAN": 1.222, "PBEsol": 1.099, "LDA": 1.083, "HSE06": 1.275}], "agreement": {"margin": 0.02, "all methods": {"on_each_member's_sign": {"agree": 3, "disagree": 0}, "on_each_pair's_order": {"agree": 2, "disagree": 0, "too_close_to_tell": 1}}, "r²SCAN against r²SCAN+rVV10": {"on_each_member's_sign": {"agree": 3, "disagree": 0}, "on_each_pair's_order": {"agree": 3, "disagree": 0}, "mean_difference": 0.0237, "mean_absolute_difference_as_percent_of_the_mean_size": 2.5, "mean_absolute_difference_in_changes_between_members_as_percent_of_their_mean_size": 24.5}, "PBEsol against r²SCAN+rVV10": {"on_each_member's_sign": {"agree": 3, "disagree": 0}, "on_each_pair's_order": {"agree": 2, "disagree": 0, "too_close_to_tell": 1}, "mean_difference": -0.0777, "mean_absolute_difference_as_percent_of_the_mean_size": 7.0, "mean_absolute_difference_in_changes_between_members_as_percent_of_their_mean_size": 9.3}, "LDA against r²SCAN+rVV10": {"on_each_member's_sign": {"agree": 3, "disagree": 0}, "on_each_pair's_order": {"agree": 2, "disagree": 0, "too_close_to_tell": 1}, "mean_difference": -0.0897, "mean_absolute_difference_as_percent_of_the_mean_size": 8.1, "mean_absolute_difference_in_changes_between_members_as_percent_of_their_mean_size": 15.2}, "HSE06 against r²SCAN+rVV10": {"on_each_member's_sign": {"agree": 3, "disagree": 0}, "on_each_pair's_order": {"agree": 2, "disagree": 0, "too_close_to_tell": 1}, "mean_difference": 0.062, "mean_absolute_difference_as_percent_of_the_mean_size": 6.3, "mean_absolute_difference_in_changes_between_members_as_percent_of_their_mean_size": 60.8}}}]}